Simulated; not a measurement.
{"series": "Adsorption of SiH2(NHtBu)2 on bare silicides and aluminides", "what_changes": "the compound", "about": "These values are gathered from the members' own records, and the series may have further members that aren't given here. A pair of members is compared in the methods that have both. The methods disagree on it if two put it in opposite orders, each by more than any stated margin, and it's otherwise too close to tell if one is within that margin. Signs are counted likewise. A percentage is null where the mean size is within the margin. Agreement between methods doesn't show that they're right.", "quantities": [{"quantity": "adsorption energy, in eV", "methods_and_checks": ["Plane-wave PAW DFT, with one adsorbate in a periodic slab's cell. A learned potential proposed the poses, r²SCAN+rVV10 relaxed the best, and the other functionals took its lowest structure, which they relaxed again on metals and left as it was elsewhere, so another form may be lower in them. Each value is for the lowest structure found in which the adsorbate stays whole, counted from the clean slab and the free adsorbate, and is negative for binding. A member that reacted in every start, or in effect in its lowest structure, is missing. Reactions weren't searched for and no barrier was calculated, so a member with no remark on a lower product may be only metastable too. Members can also differ in their cell, as each one's coverage shows, and unlike surfaces in their slab's thickness and in how fully they're ended."], "members": [{"member": "bare C54-TiSi₂(001)", "note": "0.6 per nm²; H bonded to the surface's Ti at 1.91 Å; counted from a metastable form of the clean slab; the search also met a lower product of a reaction, at -2.14 eV in r²SCAN+rVV10; its class is unchecked against measurements; its own record has a doubt", "r²SCAN+rVV10": -1.6, "rev-vdW-DF2": -1.52, "optB88-vdW": -1.69}, {"member": "bare CoSi₂(111), ending in a Si–Co–Si trilayer", "note": "0.9 per nm²; N bonded to the surface's Si at 2.11 Å; the search also met a lower product of a reaction, at -2.86 eV in r²SCAN+rVV10; its class is unchecked against measurements", "r²SCAN+rVV10": -1.04, "rev-vdW-DF2": -0.92, "vdW-DF2": -0.71}, {"member": "bare NiSi(010), in the setting Pnma, whose b is the shortest axis", "note": "0.4 per nm²; Si bonded to the surface's Ni at 2.24 Å; counted from a metastable form of the clean slab; its class is unchecked against measurements", "r²SCAN+rVV10": -2.4, "rev-vdW-DF2": -2.09, "vdW-DF2": -0.48}], "agreement": {"margin": 0.05, "all methods": {"on_each_member's_sign": {"agree": 3, "disagree": 0}, "on_each_pair's_order": {"agree": 2, "disagree": 1}}, "rev-vdW-DF2 against r²SCAN+rVV10": {"on_each_member's_sign": {"agree": 3, "disagree": 0}, "on_each_pair's_order": {"agree": 3, "disagree": 0}, "mean_difference": 0.17, "mean_absolute_difference_as_percent_of_the_mean_size": 10.1, "mean_absolute_difference_in_changes_between_members_as_percent_of_their_mean_size": 16.9}, "vdW-DF2 against r²SCAN+rVV10": {"on_each_member's_sign": {"agree": 2, "disagree": 0}, "on_each_pair's_order": {"agree": 0, "disagree": 1}, "mean_difference": 1.12, "mean_absolute_difference_as_percent_of_the_mean_size": 65.4, "mean_absolute_difference_in_changes_between_members_as_percent_of_their_mean_size": 116.9}}}]}